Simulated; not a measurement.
{"property": "nucleation of a metal on a surface: a small cluster, flat against heaped", "metal": "Zn", "atoms": 6, "substrate": "Si(100)-(2×1), with one H on each dimer atom", "series": ["Zn clusters on Si(100)-(2×1), with one H on each dimer atom, by the number of atoms", "Clusters of 6 atoms on Si(100)-(2×1), with one H on each dimer atom, by the metal", "Clusters of 6 Zn atoms, by the substrate"], "slab": "The slab was cut from the bulk crystal, with 7 atomic layers and an H-capped back. The lowest 2 layers and their H are held. Its cell has 80 atoms. This is the flat monohydride, whereas a wafer that was last cleaned in HF is rougher and richer in H.", "method": "Plane-wave PAW DFT, with a dipole correction, a 2×2 k-mesh shifted off Γ and 0.03 eV of Gaussian smearing, from which the energies are extrapolated to none. r²SCAN+rVV10 (cutoff 510 eV) chose the structures. PBEsol (510 eV) and rev-vdW-DF2 (510 eV) relaxed those again wherever they give a value, with no wider search. All are on r²SCAN+rVV10's lattice. HSE06+D3(BJ) (510 eV) gives single points on r²SCAN+rVV10's structures. In the DFT code each final energy had a search for lower electronic states with collinear spins, which doesn't try every magnetic order. There is no spin–orbit, zero-point or thermal term, and no vibrations were calculated. The free atom is in each method's lowest state, which needn't be the real atom's.", "search": "The learned potentials PET-MAD-S v1.6.0 and PET-OMat-S v1.0.0 (with D3) and a third one relaxed 598 random, grown and altered starts, some of them as deep as the lone adatom, and any that split or came within 4.3 Å of its periodic image was dropped. r²SCAN+rVV10 at 450 eV on a 1×1 k-mesh shifted off Γ began to relax 35 of their low structures, and went on with 13, of which 4 had the full settings. A potential also chose some of the relaxations' steps, but every structure here ends on DFT's own forces (at most 0.06 eV/Å, or 0.08 in the other relaxed methods).", "definitions": "A cluster is heaped if an atom sits on top of others, or stands over 1.2 Å above one and clearly further from the slab, so an upright one counts. Any other is called flat, and can be tilted, puckered or even three-dimensional. Either may be a saddle. One under which a bond of the slab has parted counts apart, as reacted. Reactions, alloying and defects weren't searched for. But for their difference, the energies are of the lower of flat and heaped, and a positive binding is a gain.", "known_errors": "This method missed our own marks against measurements. In r²SCAN+rVV10, dimers' binding on metals had a median error of 47% (0.09 eV; always guessing the measured median gives 34%), too strong in 6 of 14, with the right sign in 10 of 11 changes over 0.1 eV. Lone atoms' binding, nearly all on metals, had a median error of 26% (0.53 eV; always guessing the measured median gives 15%), too strong in 21 of 26, with the right sign in 48 of 62 changes over 0.1 eV. Whether the flat cluster of six is the lower gave the observed wetting in 50 of 59 pairs, and wrongly said 'wets' in 9 and 'does not wet' in 0, while guessing that metals alone are wetted gets 50. No nitride, silica or passivated face was among these. A search of twice the effort from another seed, on 25 random pairs of this sort, ended over 0.1 eV lower for 8 of 129 structures and as much higher for 1 (by at most 1.2 eV, or 11% of that one's binding against free atoms). It found 6 forms that the first hadn't, and missed 3. With a denser mesh (and a metal one layer thicker) or a wider sheet, the binding per atom of 12 clusters of four against free atoms moved by at most 0.09 eV (2%). Heaped less flat moved by at most 0.11 eV (10% of its mean size), but for one case whose new search missed the lowest heap, by 2.0 eV.", "doubts": ["Some of these results are doubtful; see the notes after them."], "note": "Its flat form's atoms differ in height by 1.1 Å, so that form isn't a level layer.", "energies_eV": {"heaped less flat, for the whole cluster (positive if flat is lower)": {"r²SCAN+rVV10": -0.55, "PBEsol": -0.84, "rev-vdW-DF2": -0.11, "HSE06+D3(BJ)": -0.6}, "binding per atom, against lone adatoms": {"r²SCAN+rVV10": 0.28, "PBEsol": 0.24, "rev-vdW-DF2": 0.12, "HSE06+D3(BJ)": 0.05}, "binding of the last atom, against a lone adatom": {"r²SCAN+rVV10": 0.44, "PBEsol": 0.23}, "energy per atom over the bulk metal": {"r²SCAN+rVV10": 1.13, "PBEsol": 0.98, "rev-vdW-DF2": 0.83}, "binding per atom, against free atoms": {"r²SCAN+rVV10": 0.56, "PBEsol": 0.61, "rev-vdW-DF2": 0.27, "HSE06+D3(BJ)": 0.49}, "binding against two clusters, of 4 and 2 atoms": {"r²SCAN+rVV10": 0.66, "PBEsol": 0.32, "rev-vdW-DF2": 0.28, "HSE06+D3(BJ)": 0.3}, "binding against two clusters, of 3 and 3 atoms": {"r²SCAN+rVV10": 0.53, "PBEsol": 0.26, "rev-vdW-DF2": 0.1}}, "agreement_on_the_sign": {"heaped less flat, for the whole cluster (positive if flat is lower)": "all 4 methods agree", "binding per atom, against lone adatoms": "all 4 methods agree"}, "reacted_over_the_lowest_intact_in_r²SCAN+rVV10_eV": -0.2, "structures_in_r²SCAN+rVV10": {"surface_cell_ang": [[10.87, 0.0], [0.0, 10.87]], "flat": {"shape": "three-dimensional", "raised_atoms": 0, "distances_between_neighbours_ang": [2.57, 2.57, 2.57, 2.58, 2.59, 2.59, 2.79, 2.8, 2.82], "each_atom's_nearest_in_the_slab_ang": ["H 2.13", "H 2.77, H 2.82", "H 2.17", "H 2.79, H 3.01", "H 2.50", "H 2.49"], "heights_over_the_clean_slab's_highest_atom_but_H_ang": [3.35, 2.3, 3.29, 3.21, 3.2, 3.06], "largest_move_of_a_slab_atom_but_H_ang": 0.04, "bader_charge_e": 0.23, "atoms'_Hirshfeld_moments_muB": [0.0, 0.0, 0.0, 0.0, 0.0, 0.0], "moment_of_the_cell_muB": 0.0, "highest_filled_and_lowest_empty_level_on_the_mesh_from_the_vacuum_eV": [-4.98, -3.71], "binding_within_the_cluster_lifted_off_and_frozen_eV": 1.72, "binding_of_that_frozen_cluster_to_the_slab_eV": 1.06, "distance_to_its_periodic_image_ang": 6.1, "atoms_from_its_middle_ang": ["Zn 1.54 -0.45 0.29", "Zn -1.02 -0.96 -0.77", "Zn -0.40 1.56 0.22", "Zn 2.13 2.05 0.14", "Zn -2.82 0.64 0.14", "Zn 0.57 -2.84 -0.01"], "nearest_slab_atoms_ang": ["H 1.57 -1.27 -1.68", "H -1.44 1.67 -1.68", "H 4.10 1.29 -1.68", "H -1.35 -4.20 -1.67", "H -4.31 -1.20 -1.67", "H 1.15 4.25 -1.67"]}, "heaped": {"shape": "planar", "raised_atoms": 2, "distances_between_neighbours_ang": [2.45, 2.47, 2.48, 2.53, 2.55, 2.61, 2.78, 3.23], "each_atom's_nearest_in_the_slab_ang": ["Si 2.74, Si 2.74, H 2.81, H 2.81, Si 3.09, Si 3.09", "Si 2.72, Si 2.72, H 2.85, H 2.85, Si 3.02, Si 3.05", "H 2.79, H 2.79, Si 2.82, Si 2.82, Si 3.20, Si 3.20", "H 2.33, H 2.34", "H 2.90, H 2.90", "H 3.44"], "heights_over_the_clean_slab's_highest_atom_but_H_ang": [0.62, 0.51, 0.77, 1.56, 3.0, 3.25], "largest_move_of_a_slab_atom_but_H_ang": 0.11, "bader_charge_e": 0.42, "atoms'_Hirshfeld_moments_muB": [0.0, 0.0, 0.0, 0.0, 0.0, 0.0], "moment_of_the_cell_muB": 0.0, "highest_filled_and_lowest_empty_level_on_the_mesh_from_the_vacuum_eV": [-4.26, -3.71], "binding_within_the_cluster_lifted_off_and_frozen_eV": 1.24, "binding_of_that_frozen_cluster_to_the_slab_eV": 2.09, "distance_to_its_periodic_image_ang": 7.7, "atoms_from_its_middle_ang": ["Zn -2.17 -2.17 -1.00", "Zn -0.33 -0.33 -1.11", "Zn 2.96 2.96 -0.85", "Zn 1.30 1.30 -0.05", "Zn -1.78 -1.78 1.38", "Zn 0.02 0.02 1.63"], "nearest_slab_atoms_ang": ["H -0.20 3.09 -0.16", "H 3.09 -0.20 -0.16", "Si 1.56 -1.32 -2.79", "Si -1.32 1.56 -2.79", "Si -1.18 -3.99 -2.80", "Si -3.99 -1.18 -2.80", "H 2.76 5.66 -0.22", "H 5.67 2.75 -0.22", "H 0.41 -2.91 -0.15", "H -2.91 0.41 -0.15", "Si 1.38 4.24 -2.81", "Si 4.24 1.38 -2.81", "Si 0.11 0.11 -4.07", "Si -3.16 0.69 -1.60", "Si 0.69 -3.17 -1.60", "Si -0.47 3.41 -1.61", "Si 3.41 -0.47 -1.61", "Si -2.59 -2.60 -4.11", "Si 2.39 6.01 -1.63", "Si 6.01 2.39 -1.63", "Si 2.79 2.79 -4.09", "H -5.43 -2.56 -0.22", "H -2.56 -5.43 -0.22"]}, "reacted": {"shape": "three-dimensional", "distances_between_neighbours_ang": [2.39, 2.39, 2.47, 2.53, 2.53, 2.59, 2.7, 2.72, 3.06], "each_atom's_nearest_in_the_slab_ang": ["H 2.64, Si 2.81", "H 1.62, Si 2.52", "Si 2.45, H 2.78", "H 1.86, Si 2.42", "Si 2.59, H 2.72, Si 2.85", "H 2.11"], "heights_over_the_clean_slab's_highest_atom_but_H_ang": [2.63, 1.91, 2.04, 2.02, 0.49, 2.56], "slab_bonds_parted": {"H–Si": 3}, "largest_move_of_a_slab_atom_but_H_ang": 0.22, "bader_charge_e": 1.17, "atoms'_Hirshfeld_moments_muB": [0.0, 0.0, 0.0, 0.0, 0.0, 0.0], "moment_of_the_cell_muB": 0.0, "highest_filled_and_lowest_empty_level_on_the_mesh_from_the_vacuum_eV": [-4.68, -3.62], "distance_to_its_periodic_image_ang": 6.4, "atoms_from_its_middle_ang": ["Zn -0.56 1.39 0.68", "Zn 1.33 -0.42 -0.03", "Zn -2.86 0.53 0.10", "Zn 1.82 2.00 0.08", "Zn 1.10 -2.32 -1.45", "Zn -0.84 -1.18 0.62"], "nearest_slab_atoms_ang": ["H 2.70 0.38 0.31", "H -2.06 -2.42 -0.58", "Si 2.75 3.29 -1.75", "Si -4.24 -0.32 -1.74", "Si 0.10 0.65 -1.94", "Si 2.09 -4.03 -3.13", "H -2.03 3.03 -0.77", "H 3.59 -2.87 -0.49", "Si -0.79 -1.14 -3.23", "Si 3.94 -3.14 -1.92", "Si 0.65 -2.60 -4.45", "H -4.51 3.09 0.33", "H -5.08 2.64 0.13", "Si -1.59 2.41 -2.06", "H 0.62 -5.40 -0.60", "Si -2.57 -2.06 -2.00", "Si 1.87 1.61 -3.19"]}}, "states_in_HSE06+D3(BJ)": {"flat": {"moment_of_the_cell_muB": 0.0, "highest_filled_and_lowest_empty_level_on_the_mesh_from_the_vacuum_eV": [-4.94, -3.45]}, "heaped": {"moment_of_the_cell_muB": 0.0, "highest_filled_and_lowest_empty_level_on_the_mesh_from_the_vacuum_eV": [-4.18, -3.45]}, "clean slab": {"band_edges_from_the_vacuum_on_a_2x2_mesh_through_Gamma_eV": [-5.43, -3.59]}, "D3's_part_of_heaped_less_flat_which_can_jump_with_coordination_eV": -0.71}, "lone_adatom": {"binding_against_the_free_atom_eV": {"r²SCAN+rVV10": 0.27, "PBEsol": 0.37, "rev-vdW-DF2": 0.16, "HSE06+D3(BJ)": 0.44}, "in_r²SCAN+rVV10": {"each_atom's_nearest_in_the_slab_ang": ["H 2.95, H 2.95, H 2.95, H 2.95, Si 2.98, Si 2.98"], "heights_over_the_clean_slab's_highest_atom_but_H_ang": [1.02], "largest_move_of_a_slab_atom_but_H_ang": 0.05, "bader_charge_e": 0.1, "atoms'_Hirshfeld_moments_muB": [0.0], "moment_of_the_cell_muB": 0.0, "highest_filled_and_lowest_empty_level_on_the_mesh_from_the_vacuum_eV": [-5.24, -3.57]}}, "free_atom's_unpaired_electrons": {"r²SCAN+rVV10": 0.0, "PBEsol": 0.0, "rev-vdW-DF2": 0.0, "HSE06+D3(BJ)": 0.0}, "bulk_metal_cohesive_energy_eV": {"r²SCAN+rVV10": 1.69, "PBEsol": 1.58, "rev-vdW-DF2": 1.1}, "clean_slab_in_r²SCAN+rVV10": {"band_edges_from_the_vacuum_on_a_2x2_mesh_through_Gamma_eV": [-5.19, -3.77]}, "other_runs": "Those of the lone adatom, the clean slab and the other references are in this pair's record of two atoms, and each smaller cluster's in its own.", "notes_on_the_results": {"doubts": ["The flat cluster rests on top of the surface's caps, 1.8 Å higher than the foot of the heaped one, which reaches between them, so heaped less flat isn't a preference of shape. Starts at the lone adatom's depth left no lower intact flat one, though a flat one between them may have been missed.", "The lone adatom is only metastable. A separate search found one that stretches or opens a bond of the surface, and is more strongly bound by 0.26 eV in r²SCAN+rVV10 (48% of its binding).", "No energy in rev-vdW-DF2 is given that would use r²SCAN+rVV10's flat cluster of 5. ", "With 6 Zn a learned potential gave a lower structure that came too near its periodic image, such as an endless chain, so a larger cell may hold a lower and longer shape.", "With 6 Zn a reacted structure lies lower in r²SCAN+rVV10, so the intact ones that the energies use are only metastable.", "The program questioned the state or energy of the lone adatom in HSE06+D3(BJ) (dispersion_reference_change)."]}, "run_times": ["relaxations with a learned potential, and not DFT, 4 runs (86 atoms): 1 to 24 s each on one shared H100.", "search for a cluster's structures on the learned potential PET-MAD-S v1.6.0 (86 atoms): 412 s on 8 vCPUs (Intel Xeon).", "search for a cluster's structures on the learned potential PET-OMat-S v1.0.0 (86 atoms): 205 s on 8 vCPUs (Intel Xeon).", "r²SCAN+rVV10 points of a first look at a cluster (first steps chosen on PET-MAD-S v1.6.0, corrected to them), in the DFT code, 13 runs (86 atoms): 17 to 29 s each on one H100.", "r²SCAN+rVV10 points of a first look at a cluster (first steps chosen on PET-OMat-S v1.0.0, corrected to them), in the DFT code, 15 runs (86 atoms): 15 to 33 s each on one H100.", "r²SCAN+rVV10 points of a first look at a cluster, in the DFT code, 6 runs (86 atoms): 10 to 12 s each on one H100.", "r²SCAN+rVV10 points that relax a cluster (first steps chosen on PET-OMat-S v1.0.0, corrected to them), in the DFT code, 4 runs (86 atoms): 13 to 31 s each on one H100.", "r²SCAN+rVV10 points that relax a cluster (first steps chosen on PET-MAD-S v1.6.0, corrected to them), in the DFT code, 7 runs (86 atoms): 15 to 28 s each on one H100.", "r²SCAN+rVV10 points that relax a cluster, in the DFT code, 2 runs (86 atoms): 10 to 12 s each on one H100.", "r²SCAN+rVV10 points that relax a cluster, with the search for lower states (first steps chosen on PET-OMat-S v1.0.0, corrected to them), in the DFT code, 2 runs (86 atoms): 21 s each on one H100.", "r²SCAN+rVV10 points that relax a cluster, with the search for lower states (first steps chosen on PET-MAD-S v1.6.0, corrected to them), in the DFT code, 2 runs (86 atoms): 25 to 37 s each on one H100.", "search for a cluster's structures at the lone adatom's depth, on the learned potential PET-MAD-S v1.6.0, 2 runs (86 atoms): 165 to 487 s each on 16 vCPUs (AMD EPYC, Intel Xeon).", "search for a cluster's structures at the lone adatom's depth, on the learned potential PET-OMat-S v1.0.0, 2 runs (86 atoms): 109 to 119 s each on 16 vCPUs (Intel Xeon).", "PBEsol points that relax a cluster, with the search for lower states (first steps chosen on PET-OMat-S v1.0.0, corrected to them), in the DFT code (86 atoms): 22 s on one H100.", "rev-vdW-DF2 points that relax a cluster, with the search for lower states (first steps chosen on PET-OMat-S v1.0.0, corrected to them), in the DFT code (86 atoms): 22 s on one H100.", "HSE06+D3(BJ) single point of a cluster on its slab, with the search for lower states, in the DFT code, 2 runs (86 atoms): 29 to 30 s each on one H100.", "r²SCAN+rVV10 single points of a cluster lifted off its slab, with the search for lower states, in the DFT code, 2 runs (6 atoms): 11 s each on one H100.", "PBEsol points that relax a cluster, with the search for lower states (first steps chosen on PET-MAD-S v1.6.0, corrected to them), in the DFT code (86 atoms): 25 s on one H100.", "rev-vdW-DF2 points that relax a cluster, with the search for lower states (first steps chosen on PET-MAD-S v1.6.0, corrected to them), in the DFT code (86 atoms): 33 s on one H100."]}